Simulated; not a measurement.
{"material": "I-42d AgAlS₂(101) on C2/m MgV₂O₆(001)", "family": "junctions of semiconductors and insulators", "design": {"substrate": "MgV2O6", "film": "AgAlS2", "fit": 1}, "method": "One abrupt interface between two stoichiometric slabs in vacuum, at 0 K, with the film strained to the substrate. Indices are on the axes of each space group's standard setting. Each crystal was relaxed beforehand in r²SCAN+rVV10 in VASP. The learned potential PET-MAD ranked its faces and endings, and with D3 chose the arrangement, and but for magnetic metals and some other magnets set the film's thinning and inner displacements and each slab's far face, which DFT holds as they are. r²SCAN+rVV10 in our DFT code (PAW, 480 eV, dipole correction) relaxed up to 6 Å on each side of the interface, and the same atoms of each slab alone, for up to three pairs of endings. The values are those of the pair with the highest work of separation less the cost of its two cuts, which is the potential's less what the bare slabs gain in DFT. Band edges are those of the unstrained bulk crystals in HSE06, plus any spin–orbit shift from r²SCAN in VASP, lined up by the atoms' potentials in each slab's middle, and followed to the interface along any field there.", "check_against_measurements": {"summary": "The valence offsets were compared with published measurements on 103 pairs, whatever face was measured, and the conduction offsets on 40, many of them derived from measured gaps. They were 0.91 and 0.93 eV off (root mean square). Half of the valence offsets were within 0.38 eV, but 19 missed by over 1 eV, and the worst by 3.9 eV. Sorted afterwards, those with a face that is said to be made neutral by a partly filled plane, or with a warning of a field, did no better than predicting no change, and those with a gap of over 6 eV were about 1.2 eV off. The work and the dipole are unchecked. About a fifth of the library was added after this comparison: most of its magnets, ordered alloys and semimetals, every crystal of over 24 atoms, and those with Pr, Nd or a noble gas.", "properties": {"valence offset": {"bar": "missed, with a mean error in a change of 0.92 eV, against a bar of 0.35 and 1.76 for predicting no change", "least_change_taken_as_resolved": "0.95 eV"}, "conduction offset": {"bar": "missed, with a mean error in a change of 0.70 eV, against a bar of 0.35 and 1.42 for predicting no change", "least_change_taken_as_resolved": "0.95 eV"}}}, "known_limit": "Our DFT code often warns that a k-mesh, which is shifted off Γ, lacks the crystal's symmetry. For 107 bulk crystals with that warning, the HSE06 gaps were within 0.1 eV of VASP's. Its effect on the slabs is untested.", "warnings": ["Nothing tests how far the two crystals would react in time, or whether this interface could be grown. Other faces, endings or oxygen contents can give very different values."], "caution": "Some of these results are doubtful; see the notes after them.", "substrate": {"formula": "MgV2O6", "space_group": "C2/m", "lattice_lengths_A": [9.242, 3.469, 6.634], "face": "(001)", "cells_in_the_ending": 1, "outer_planes_before_relaxing": "O, V at 0.5 Å, O at 0.9 Å, O at 2.0 Å", "on_the_relaxed_bare_face": "each element's outermost atom lies at a depth of 0.0 Å for O, 0.6 Å for V and 2.8 Å for Mg", "hse06_gap_eV": 3.98, "r2scan_rvv10_gap_without_spin_orbit_coupling_eV": 2.85, "spin_orbit_coupling_included": false, "bare_ionisation_energy_eV": 8.02, "bare_electron_affinity_eV": 4.03}, "film": {"formula": "AgAlS2", "space_group": "I-42d", "lattice_lengths_A": [5.707, 5.707, 10.278], "face": "(101)", "cells_in_the_ending": 1, "outer_planes_before_relaxing": "S, Al at 0.4 Å, S at 1.0 Å, Al at 1.7 Å", "on_the_relaxed_bare_face": "each element's outermost atom lies at a depth of 0.0 Å for S, 1.0 Å for Al and 2.8 Å for Ag", "note": "The lattice lengths are the unstrained crystal's, and the bare levels the strained film's.", "hse06_gap_eV": 3.19, "r2scan_rvv10_gap_without_spin_orbit_coupling_eV": 2.51, "spin_orbit_coupling_included": true, "bare_ionisation_energy_eV": 6.97, "bare_electron_affinity_eV": 3.78}, "fit": "3 cells of AgAlS₂(101) on 6 of MgV₂O₆(001), with [13-1] along [110], in 96.2 Å² and 258 atoms; the film is strained by +0.6% and −5.0% in the plane and +2.5% along its normal", "values": {"valence_offset_eV": 2.23, "conduction_offset_eV": 1.44, "work_of_separation_J_per_m2": 0.77, "shortest_distance_across_A": 1.78, "interface_dipole_eV": 1.18, "alignment": "staggered (type II), with the lower conduction edge in MgV₂O₆ and the higher valence edge in AgAlS₂"}, "standard_errors": {}, "definitions": {"valence_offset_eV": "The film's valence edge less the substrate's.", "conduction_offset_eV": "The film's conduction edge less the substrate's.", "work_of_separation_J_per_m2": "The energy to part the interface into two relaxed slabs, with the film still strained.", "shortest_distance_across_A": "The shortest distance between an atom of the substrate and one of the film.", "interface_dipole_eV": "How far joining raises the film's levels against the substrate's, from where a common vacuum level puts them."}, "search": ["the learned potential PET-MAD, with D3's dispersion, relaxed 32 placings of 2 pairs of endings, and has a work of separation of 0.81 J/m² for this one", "MgV₂O₆ ends, before relaxing and in one cell of its face, in O, V at 0.5 Å, O at 0.9 Å, O at 2.0 Å", "AgAlS₂ ends, before relaxing and in one cell of its face, in S, Al at 0.4 Å, S at 1.0 Å, Al at 1.7 Å"], "other_endings": ["in the same DFT with AgAlS₂ ending in Ag, S at 0.6 Å, Ag at 1.2 Å, S at 2.1 Å, which ranks 0.39 J/m² behind: valence offset +1.42 eV, conduction offset +0.63 eV, dipole −0.04 eV and work of separation 0.43 J/m², with a bare ionisation energy of 6.56 eV for AgAlS₂ and Ag–O nearest across (its joined cell's furthest atom, of Ag, moved 1.24 Å; less sure, for a field in a slab and a rearranged joined cell)"], "bonding": "shortest distance across 1.78 Å (Al–O, the film's atom first); contacts within 1.17 times their covalent radii and 0.7 Å of both atoms' shortest: Al–O 3.1 per nm² at 1.78–1.84 Å, S–V 4.2 per nm² at 2.38–2.85 Å", "structure": {"cell_A": [[-3.469, 9.242, 0.0], [-10.406, 0.0, 0.0], [0.0, 0.0, 51.84]], "symbols": "O V O O Mg O O V O O V O O Mg O O V O O V O O Mg O O V O O V O O Mg O O V O O V O O Mg O O V O O V O O Mg O O V O O V O O Mg O O V O O V O O Mg O O V O O V O O Mg O O V O O V O O Mg O O V O O V O O Mg O O V O O V O O Mg O O V O O V O O Mg O O V O O V O O Mg O O V O O V O O Mg O O V O O V O O Mg O O V O O V O O Mg O O V O O V O O Mg O O V O Ag S Ag S Al S Al S Ag S Ag S Al S Al S Ag S Ag S Al S Al S Ag S Ag S Al S Al S Ag S Ag S Al S Al S Ag S Ag S Al S Al S Ag S Ag S Al S Al S Ag S Ag S Al S Al S Ag S Ag S Al S Al S Ag S Ag S Al S Al S Ag S Ag S Al S Al S Ag S Ag S Al S Al S", "substrate_atoms": 162, "positions_from_the_learned_potential_A": [[-6.94, 5.67, 6.7], [-5.2, 5.91, 7.34], [-5.2, 7.46, 7.82], [-5.2, 4.99, 8.74], [-5.21, 8.56, 9.51], [-6.94, 7.42, 10.21], [-6.94, 4.98, 11.25], [-6.94, 6.6, 11.65], [-5.2, 6.85, 12.2], [-6.94, 8.28, 12.95], [-5.2, 8.55, 13.48], [-6.94, 5.56, 13.88], [-5.2, 7.72, 14.94], [-6.94, 6.58, 15.61], [-5.2, 5.45, 16.29], [-6.94, 7.61, 17.35], [-6.94, 9.24, 17.74], [-6.94, 4.88, 18.28], [-5.2, 6.32, 19.02], [-6.94, 6.57, 19.57], [-6.94, 8.18, 19.99], [-6.98, 5.76, 21.04], [-8.72, 4.66, 21.8], [-5.51, 8.18, 22.85], [-5.01, 5.68, 23.28], [-5.11, 7.1, 24.04], [-6.93, 6.83, 24.94], [-5.2, 1.05, 6.7], [-3.47, 1.29, 7.34], [-3.46, 2.84, 7.82], [-3.47, 0.37, 8.74], [-3.47, 3.94, 9.51], [-5.2, 2.8, 10.21], [-5.2, 0.35, 11.25], [-5.2, 1.97, 11.65], [-3.47, 2.22, 12.2], [-5.2, 3.66, 12.95], [-3.47, 3.93, 13.48], [-5.2, 0.94, 13.88], [-3.47, 3.1, 14.94], [-5.2, 1.96, 15.61], [-3.47, 0.83, 16.29], [-5.2, 2.99, 17.35], [-5.2, 4.62, 17.74], [-5.2, 0.26, 18.28], [-3.47, 1.7, 19.02], [-5.2, 1.93, 19.55], [-5.21, 3.55, 19.94], [-5.2, 1.05, 20.98], [-7.01, 0.1, 21.56], [-3.42, 3.52, 22.3], [-3.6, 1.05, 23.35], [-3.58, 2.63, 23.72], [-5.15, 2.99, 24.4], [-3.47, 5.67, 6.7], [-12.14, 5.91, 7.34], [-12.14, 7.46, 7.82], [-12.14, 4.99, 8.74], [-12.14, 8.56, 9.51], [-3.47, 7.42, 10.21], [-3.47, 4.98, 11.25], [-3.47, 6.6, 11.65], [-12.14, 6.85, 12.2], [-3.47, 8.28, 12.95], [-12.14, 8.55, 13.48], [-3.47, 5.56, 13.88], [-12.14, 7.72, 14.94], [-3.47, 6.58, 15.61], [-12.14, 5.45, 16.29], [-3.47, 7.61, 17.35], [-3.47, 9.24, 17.74], [-3.47, 4.88, 18.28], [-12.14, 6.32, 19.02], [-3.47, 6.6, 19.55], [-3.5, 8.21, 20.01], [-3.46, 5.75, 20.98], [-5.17, 4.62, 21.61], [-12.09, 8.21, 22.24], [-12.16, 5.71, 23.31], [-12.19, 7.3, 23.65], [-3.34, 7.68, 24.29], [-1.73, 1.05, 6.7], [-10.4, 1.29, 7.34], [-10.4, 2.84, 7.82], [-10.4, 0.37, 8.74], [-10.41, 3.94, 9.51], [-1.73, 2.8, 10.21], [-1.73, 0.35, 11.25], [-1.73, 1.97, 11.65], [-10.41, 2.22, 12.2], [-1.73, 3.66, 12.95], [-10.41, 3.93, 13.48], [-1.73, 0.94, 13.88], [-10.41, 3.1, 14.94], [-1.73, 1.96, 15.61], [-10.41, 0.83, 16.29], [-1.73, 2.99, 17.35], [-1.73, 4.62, 17.74], [-1.73, 0.26, 18.28], [-10.41, 1.7, 19.02], [-1.74, 1.93, 19.57], [-1.71, 3.54, 19.97], [-1.71, 1.07, 21.02], [-6.92, 9.22, 21.71], [-10.51, 3.59, 22.63], [-10.53, 1.07, 23.51], [-10.26, 2.62, 23.98], [-2.16, 2.84, 24.78], [-10.41, 5.67, 6.7], [-8.67, 5.91, 7.34], [-8.67, 7.46, 7.82], [-8.67, 4.99, 8.74], [-8.68, 8.56, 9.51], [-10.41, 7.42, 10.21], [-10.41, 4.98, 11.25], [-10.4, 6.6, 11.65], [-8.67, 6.85, 12.2], [-10.41, 8.28, 12.95], [-8.67, 8.55, 13.48], [-10.41, 5.56, 13.88], [-8.67, 7.72, 14.94], [-10.41, 6.58, 15.61], [-8.67, 5.45, 16.29], [-10.41, 7.61, 17.35], [-10.41, 9.24, 17.74], [-10.41, 4.88, 18.28], [-8.67, 6.32, 19.02], [-10.41, 6.56, 19.56], [-10.37, 8.19, 19.95], [-10.38, 5.74, 21.02], [-1.74, 4.59, 21.68], [-8.46, 8.07, 22.77], [-8.96, 5.71, 23.68], [-8.69, 7.25, 24.15], [-10.67, 7.72, 24.61], [-8.67, 1.05, 6.7], [-6.93, 1.29, 7.34], [-6.93, 2.84, 7.82], [-6.93, 0.37, 8.74], [-6.94, 3.94, 9.51], [-8.67, 2.8, 10.21], [-8.67, 0.35, 11.25], [-8.67, 1.97, 11.65], [-6.94, 2.22, 12.2], [-8.67, 3.66, 12.95], [-6.94, 3.93, 13.48], [-8.67, 0.94, 13.88], [-6.94, 3.1, 14.94], [-8.67, 1.96, 15.61], [-6.94, 0.83, 16.29], [-8.67, 2.99, 17.35], [-8.67, 4.62, 17.74], [-8.67, 0.26, 18.28], [-6.94, 1.7, 19.02], [-8.68, 2.01, 19.53], [-8.69, 3.61, 19.99], [-8.7, 1.22, 21.01], [-10.36, 0.1, 21.7], [-6.89, 3.6, 22.41], [-6.73, 1.06, 23.28], [-6.82, 2.62, 23.77], [-8.55, 2.71, 24.26], [-3.54, 8.79, 44.66], [-2.4, 2.89, 45.14], [-8.9, 1.82, 43.88], [-5.5, 9.08, 43.35], [-2.07, 2.09, 43.1], [-10.47, 2.72, 42.23], [-10.29, 4.88, 41.66], [-3.52, 2.35, 41.35], [-9.22, 1.56, 40.27], [-6.84, 2.22, 39.78], [-2.58, 1.57, 39.12], [-10.65, 2.14, 38.28], [-10.8, 4.33, 37.87], [-4.14, 1.93, 37.19], [-9.8, 0.99, 36.56], [-7.65, 1.55, 36.2], [-2.99, 0.79, 35.21], [-0.58, 1.32, 34.67], [-11.35, 3.75, 34.01], [-4.39, 1.24, 33.16], [-10.32, 0.34, 32.75], [-8.29, 1.03, 32.08], [-8.16, 3.17, 31.44], [-1.39, 0.66, 31.09], [-1.36, 2.96, 29.99], [-9.32, 3.47, 29.56], [-3.85, 9.2, 28.81], [-2.96, 3.49, 28.15], [-8.64, 2.63, 27.56], [-1.95, 0.2, 26.87], [-1.95, 2.4, 26.47], [-10.33, 3.27, 26.29], [-9.32, 5.71, 44.66], [-11.65, 9.05, 45.14], [-7.74, 7.98, 43.88], [-11.28, 6.0, 43.35], [-11.32, 8.25, 43.1], [-9.32, 8.89, 42.23], [-5.67, 1.8, 41.66], [-12.77, 8.51, 41.35], [-8.07, 7.72, 40.27], [-5.68, 8.38, 39.78], [-11.83, 7.73, 39.12], [-9.5, 8.3, 38.28], [-6.17, 1.25, 37.87], [-13.39, 8.1, 37.19], [-8.64, 7.15, 36.56], [-6.5, 7.71, 36.2], [-12.24, 6.95, 35.21], [-9.83, 7.48, 34.67], [-6.72, 0.67, 34.01], [-3.24, 7.4, 33.16], [-9.16, 6.5, 32.75], [-7.13, 7.19, 32.08], [-3.54, 0.09, 31.44], [-10.66, 6.92, 31.15], [-10.65, 9.19, 29.91], [-4.72, 0.59, 29.59], [-9.72, 5.94, 29.05], [-8.47, 0.4, 27.75], [-7.38, 8.82, 27.74], [-11.25, 6.24, 27.13], [-10.78, 8.26, 26.34], [-8.76, 9.11, 26.02], [-4.69, 2.63, 44.66], [-7.03, 5.97, 45.14], [-3.12, 4.9, 43.88], [-6.65, 2.91, 43.35], [-6.7, 5.17, 43.1], [-4.69, 5.8, 42.23], [-4.51, 7.97, 41.66], [-8.14, 5.43, 41.35], [-3.44, 4.64, 40.27], [-11.46, 5.3, 39.78], [-7.2, 4.65, 39.12], [-4.87, 5.22, 38.28], [-5.02, 7.41, 37.87], [-8.77, 5.01, 37.19], [-4.02, 4.07, 36.56], [-1.87, 4.63, 36.2], [-7.62, 3.87, 35.21], [-5.2, 4.4, 34.67], [-5.57, 6.83, 34.01], [-9.02, 4.32, 33.16], [-4.54, 3.42, 32.75], [-2.51, 4.11, 32.08], [-2.38, 6.25, 31.44], [-6.02, 3.7, 31.08], [-5.89, 6.01, 30.1], [-3.56, 6.76, 29.64], [-5.42, 3.01, 28.63], [-7.43, 6.64, 28.24], [-2.89, 5.71, 27.77], [-6.83, 3.51, 26.61], [-6.6, 5.77, 26.37], [-4.43, 5.99, 26.22]], "relaxed_positions_A": [[-6.94, 5.67, 6.7], [-5.2, 5.91, 7.34], [-5.2, 7.46, 7.82], [-5.2, 4.99, 8.74], [-5.21, 8.56, 9.51], [-6.94, 7.42, 10.21], [-6.94, 4.98, 11.25], [-6.94, 6.6, 11.65], [-5.2, 6.85, 12.2], [-6.94, 8.28, 12.95], [-5.2, 8.55, 13.48], [-6.94, 5.56, 13.88], [-5.2, 7.72, 14.94], [-6.94, 6.58, 15.61], [-5.2, 5.45, 16.29], [-6.94, 7.61, 17.35], [-6.94, 9.24, 17.74], [-6.94, 4.88, 18.28], [-5.2, 6.32, 19.02], [-6.94, 6.57, 19.58], [-6.94, 8.19, 19.99], [-6.97, 5.76, 21.04], [-8.73, 4.64, 21.85], [-5.46, 8.17, 22.82], [-4.98, 5.68, 23.27], [-5.08, 7.09, 24.03], [-6.92, 6.82, 24.88], [-5.2, 1.05, 6.7], [-3.47, 1.29, 7.34], [-3.46, 2.84, 7.82], [-3.47, 0.37, 8.74], [-3.47, 3.94, 9.51], [-5.2, 2.8, 10.21], [-5.2, 0.35, 11.25], [-5.2, 1.97, 11.65], [-3.47, 2.22, 12.2], [-5.2, 3.66, 12.95], [-3.47, 3.93, 13.48], [-5.2, 0.94, 13.88], [-3.47, 3.1, 14.94], [-5.2, 1.96, 15.61], [-3.47, 0.83, 16.29], [-5.2, 2.99, 17.35], [-5.2, 4.62, 17.74], [-5.2, 0.26, 18.28], [-3.47, 1.7, 19.02], [-5.2, 1.93, 19.56], [-5.22, 3.56, 19.94], [-5.21, 1.06, 20.98], [-7.0, 0.07, 21.61], [-3.42, 3.49, 22.27], [-3.59, 1.03, 23.35], [-3.56, 2.61, 23.7], [-5.12, 2.99, 24.41], [-3.47, 5.67, 6.7], [-12.14, 5.91, 7.34], [-12.14, 7.46, 7.82], [-12.14, 4.99, 8.74], [-12.14, 8.56, 9.51], [-3.47, 7.42, 10.21], [-3.47, 4.98, 11.25], [-3.47, 6.6, 11.65], [-12.14, 6.85, 12.2], [-3.47, 8.28, 12.95], [-12.14, 8.55, 13.48], [-3.47, 5.56, 13.88], [-12.14, 7.72, 14.94], [-3.47, 6.58, 15.61], [-12.14, 5.45, 16.29], [-3.47, 7.61, 17.35], [-3.47, 9.24, 17.74], [-3.47, 4.88, 18.28], [-12.14, 6.32, 19.02], [-3.47, 6.6, 19.56], [-3.5, 8.22, 20.01], [-3.46, 5.75, 20.98], [-5.16, 4.59, 21.63], [-12.1, 8.18, 22.23], [-12.15, 5.69, 23.32], [-12.18, 7.28, 23.65], [-3.33, 7.66, 24.3], [-1.73, 1.05, 6.7], [-10.4, 1.29, 7.34], [-10.4, 2.84, 7.82], [-10.4, 0.37, 8.74], [-10.41, 3.94, 9.51], [-1.73, 2.8, 10.21], [-1.73, 0.35, 11.25], [-1.73, 1.97, 11.65], [-10.41, 2.22, 12.2], [-1.73, 3.66, 12.95], [-10.41, 3.93, 13.48], [-1.73, 0.94, 13.88], [-10.41, 3.1, 14.94], [-1.73, 1.96, 15.61], [-10.41, 0.83, 16.29], [-1.73, 2.99, 17.35], [-1.73, 4.62, 17.74], [-1.73, 0.26, 18.28], [-10.41, 1.7, 19.02], [-1.73, 1.93, 19.58], [-1.71, 3.55, 19.96], [-1.71, 1.08, 21.02], [-6.92, 9.19, 21.73], [-10.5, 3.58, 22.61], [-10.52, 1.06, 23.52], [-10.26, 2.61, 23.97], [-2.16, 2.83, 24.76], [-10.41, 5.67, 6.7], [-8.67, 5.91, 7.34], [-8.67, 7.46, 7.82], [-8.67, 4.99, 8.74], [-8.68, 8.56, 9.51], [-10.41, 7.42, 10.21], [-10.41, 4.98, 11.25], [-10.4, 6.6, 11.65], [-8.67, 6.85, 12.2], [-10.41, 8.28, 12.95], [-8.67, 8.55, 13.48], [-10.41, 5.56, 13.88], [-8.67, 7.72, 14.94], [-10.41, 6.58, 15.61], [-8.67, 5.45, 16.29], [-10.41, 7.61, 17.35], [-10.41, 9.24, 17.74], [-10.41, 4.88, 18.28], [-8.67, 6.32, 19.02], [-10.4, 6.57, 19.57], [-10.38, 8.19, 19.96], [-10.38, 5.74, 21.02], [-1.73, 4.56, 21.7], [-8.49, 8.05, 22.72], [-9.0, 5.72, 23.7], [-8.67, 7.26, 24.14], [-10.68, 7.74, 24.59], [-8.67, 1.05, 6.7], [-6.93, 1.29, 7.34], [-6.93, 2.84, 7.82], [-6.93, 0.37, 8.74], [-6.94, 3.94, 9.51], [-8.67, 2.8, 10.21], [-8.67, 0.35, 11.25], [-8.67, 1.97, 11.65], [-6.94, 2.22, 12.2], [-8.67, 3.66, 12.95], [-6.94, 3.93, 13.48], [-8.67, 0.94, 13.88], [-6.94, 3.1, 14.94], [-8.67, 1.96, 15.61], [-6.94, 0.83, 16.29], [-8.67, 2.99, 17.35], [-8.67, 4.62, 17.74], [-8.67, 0.26, 18.28], [-6.94, 1.7, 19.02], [-8.68, 2.01, 19.56], [-8.69, 3.61, 20.01], [-8.69, 1.2, 21.02], [-10.37, 0.07, 21.74], [-6.88, 3.62, 22.46], [-6.72, 1.09, 23.3], [-6.8, 2.63, 23.82], [-8.56, 2.71, 24.22], [-3.53, 8.83, 44.64], [-2.4, 2.92, 45.13], [-8.89, 1.85, 43.87], [-5.49, 9.11, 43.34], [-2.07, 2.13, 43.09], [-10.47, 2.76, 42.22], [-10.29, 4.92, 41.65], [-3.51, 2.39, 41.34], [-9.22, 1.59, 40.25], [-6.83, 2.26, 39.77], [-2.57, 1.61, 39.11], [-10.65, 2.18, 38.26], [-10.79, 4.36, 37.85], [-4.14, 1.97, 37.17], [-9.79, 1.03, 36.54], [-7.65, 1.58, 36.19], [-2.99, 0.83, 35.19], [-0.57, 1.35, 34.66], [-11.34, 3.78, 34.0], [-4.39, 1.28, 33.15], [-10.31, 0.38, 32.74], [-8.29, 1.07, 32.06], [-8.16, 3.21, 31.43], [-1.38, 0.69, 31.07], [-1.37, 3.01, 30.0], [-9.32, 3.47, 29.52], [-3.88, 9.22, 28.81], [-2.98, 3.48, 28.13], [-8.64, 2.61, 27.54], [-1.94, 0.19, 26.82], [-1.95, 2.4, 26.47], [-10.33, 3.28, 26.26], [-9.31, 5.75, 44.64], [-11.65, 9.09, 45.13], [-7.74, 8.02, 43.87], [-11.27, 6.03, 43.34], [-11.32, 8.29, 43.09], [-9.31, 8.92, 42.22], [-5.66, 1.84, 41.65], [-12.76, 8.55, 41.34], [-8.06, 7.76, 40.25], [-5.68, 8.42, 39.77], [-11.82, 7.77, 39.11], [-9.49, 8.34, 38.26], [-6.17, 1.28, 37.85], [-13.39, 8.13, 37.17], [-8.64, 7.19, 36.54], [-6.49, 7.74, 36.19], [-12.24, 6.99, 35.19], [-9.82, 7.52, 34.66], [-6.72, 0.7, 34.0], [-3.23, 7.44, 33.15], [-9.16, 6.54, 32.74], [-7.13, 7.23, 32.06], [-3.53, 0.12, 31.43], [-10.66, 6.95, 31.12], [-10.68, 9.25, 29.91], [-4.71, 0.59, 29.55], [-9.78, 5.93, 29.04], [-8.48, 0.39, 27.71], [-7.35, 8.8, 27.74], [-11.28, 6.23, 27.07], [-10.78, 8.25, 26.35], [-8.74, 9.06, 25.99], [-4.69, 2.67, 44.64], [-7.02, 6.0, 45.13], [-3.11, 4.93, 43.87], [-6.65, 2.95, 43.34], [-6.69, 5.21, 43.09], [-4.69, 5.84, 42.22], [-4.51, 8.0, 41.65], [-8.14, 5.47, 41.34], [-3.44, 4.67, 40.25], [-11.46, 5.34, 39.77], [-7.2, 4.69, 39.11], [-4.87, 5.26, 38.26], [-5.01, 7.44, 37.85], [-8.76, 5.05, 37.17], [-4.01, 4.11, 36.54], [-1.86, 4.66, 36.19], [-7.61, 3.91, 35.19], [-5.2, 4.43, 34.66], [-5.56, 6.86, 34.0], [-9.01, 4.36, 33.15], [-4.53, 3.46, 32.74], [-2.5, 4.15, 32.06], [-2.38, 6.29, 31.43], [-6.01, 3.7, 31.03], [-5.9, 6.04, 30.12], [-3.57, 6.77, 29.61], [-5.45, 2.99, 28.6], [-7.46, 6.61, 28.22], [-2.9, 5.71, 27.77], [-6.85, 3.49, 26.54], [-6.61, 5.77, 26.36], [-4.44, 5.98, 26.2]], "largest_force_eV_per_A": 0.045}, "notes_on_the_results": {"warnings": ["The slab of AgAlS₂ carries a field, by which its levels are put 0.16 eV lower at the interface than in its middle. The values are less sure for that.", "The crystals have begun to react or mix, and the values include that. These atoms have lost at least half of their shortest bonds to their own crystal, and are bonded to the other: 1 O of MgV₂O₆ (from V to Al)."]}, "run_times": ["structure search with the learned potential PET-MAD and D3 (258 atoms): 767 s on 16 vCPUs (AMD EPYC).", "r²SCAN+rVV10 potentials and edges of a bulk crystal in our DFT code, 2 runs (8 to 9 atoms): 5 to 6 s each on 16 vCPUs (AMD EPYC).", "HSE06 band edges of a bulk crystal in our DFT code, 2 runs (8 to 9 atoms): 9 to 11 s each on 16 vCPUs (AMD EPYC, Intel Xeon).", "r²SCAN+rVV10 relaxation of a slab in our DFT code, 5 runs (96 to 258 atoms): 56 to 1,027 s each on 16 vCPUs (AMD EPYC, Intel Xeon).", "r²SCAN+rVV10 single point of a slab in our DFT code, 5 runs (96 to 258 atoms): 23 to 325 s each on 16 vCPUs (AMD EPYC, Intel Xeon)."]}